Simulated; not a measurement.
{"material": "Fd-3m LuRh₂(100) on Cmcm Ta₃N₅(110)", "family": "metals on semiconductors and insulators", "design": {"substrate": "Ta3N5", "film": "LuRh2", "fit": 1}, "method": "One abrupt interface between two stoichiometric slabs in vacuum, at 0 K, with the film strained to the substrate. Indices are on the axes of each space group's standard setting. Each crystal was relaxed beforehand in r²SCAN+rVV10 in VASP. The learned potential PET-MAD ranked its faces and endings, and with D3 chose the arrangement, and but for magnetic metals and some other magnets set the film's thinning and inner displacements and each slab's far face, which DFT holds as they are. r²SCAN+rVV10 in our DFT code (PAW, 480 eV, dipole correction) relaxed up to 6 Å on each side of the interface, and the same atoms of each slab alone, for up to three pairs of endings. The values are those of the pair with the highest work of separation less the cost of its two cuts, which is the potential's less what the bare slabs gain in DFT. Band edges are those of the unstrained bulk crystals in HSE06, plus any spin–orbit shift from r²SCAN in VASP, lined up by the atoms' potentials in each slab's middle, and followed to the interface along any field there.", "check_against_measurements": {"summary": "The barriers were compared with published measurements on 249 pairs, whatever face was measured and with a pair's two barriers related by its measured gap, and were 0.45 eV off for electrons and 0.53 for holes (root mean square), with the largest misses on wide gaps. Their differences between two substrates under one metal beat predicting none, though for electrons only narrowly without the gaps of over 5 eV, but those between two metals on one substrate didn't: they were 0.44 eV off against 0.38, though 70% of those measured at 0.2 eV or more had the right sign. The works were compared with those of 62 pairs, mostly from liquid drops on ceramics or glass and then raised by 28% (the median by which the solid metals' calculated surface energies exceed their liquids' measured surface tensions), and were 0.76 J/m² too high on average, most of all on nitrides, SiC and diamond, and their differences were worse than predicting none (1.04 against 0.54 J/m²). The dipole is unchecked. Where two metals' barriers were calculated to differ by 0.65 eV or more, the measured difference was typically a third of that, so a ranking of metals is the calculation's, and may not hold in real contacts. The 25 electron barriers that were calculated at 0.6 eV or less, with 1.5 eV or more for holes, were 0.5 eV too low on average. About a fifth of the library was added after this comparison: most of its magnets, ordered alloys and semimetals, every crystal of over 24 atoms, and those with Pr, Nd or a noble gas. Eleven electron barriers with those metals, seven of them Cr's, were then 0.77 eV off, or 0.43 without Cr on BN, which was 2.2 eV too low. Three more were stopped unfinished.", "properties": {"electron barrier": {"bar": "missed, with an error in a change of substrate of 0.63 eV, against a bar of 0.40 and 1.31 for predicting no change", "least_change_taken_as_resolved": "0.65 eV"}, "hole barrier": {"bar": "missed, with an error in a change of substrate of 0.80 eV, against a bar of 0.40 and 1.71 for predicting no change", "least_change_taken_as_resolved": "0.8 eV"}}, "failed": {"a barrier's change between two metals on one substrate": "an error of 0.44 eV, against a bar of 0.40 and 0.38 for predicting no change", "work of separation": "an error in a change of 1.04 J/m², against a bar of 0.45 and 0.54 for predicting no change"}}, "known_limit": "Against measurements of liquid metals on crystals with a gap, this method's works of separation did worse than predicting no change. They are those of ideal, clean faces, and can be many times the measured ones, above all on diamond, SiC and nitrides. Where our DFT code holds a lanthanide's 4f shell in the core, it uses pslibrary's PAW files with an added f projector. That projector was set by agreement with VASP, so a repeat in VASP isn't wholly independent. Our DFT code often warns that a k-mesh, which is shifted off Γ, lacks the crystal's symmetry. For 107 bulk crystals with that warning, the HSE06 gaps were within 0.1 eV of VASP's. Its effect on the slabs is untested.", "warnings": ["The 4f electrons of Lu are held in the core, as for a trivalent atom, by pslibrary's PAW files with an added f projector that was set by agreement with VASP.", "Nothing tests how far the two crystals would react in time, or whether this interface could be grown. Other faces, endings or oxygen contents can give very different values."], "caution": "Some of these results are doubtful; see the notes after them.", "substrate": {"formula": "Ta3N5", "space_group": "Cmcm", "lattice_lengths_A": [3.874, 10.24, 10.272], "face": "(110)", "cells_in_the_ending": 1, "outer_planes_before_relaxing": "N₃, Ta₃ at 0.6 Å, N₂ at 0.9 Å, N₂ at 1.3 Å", "on_the_relaxed_bare_face": "each element's outermost atom lies at a depth of 0.0 Å for N and 0.5 Å for Ta", "hse06_gap_eV": 2.24, "r2scan_rvv10_gap_without_spin_orbit_coupling_eV": 1.58, "spin_orbit_coupling_included": true, "bare_ionisation_energy_eV": 6.24, "bare_electron_affinity_eV": 4.01}, "film": {"formula": "LuRh2", "space_group": "Fd-3m", "lattice_lengths_A": [7.389, 7.389, 7.389], "face": "(100)", "cells_in_the_ending": 1, "outer_planes_before_relaxing": "Lu, Rh₂ at 0.9 Å, Lu at 1.8 Å, Rh₂ at 2.8 Å", "on_the_relaxed_bare_face": "each element's outermost atom lies at a depth of 0.0 Å for Lu and 0.7 Å for Rh", "note": "The lattice lengths are the unstrained crystal's, and the bare levels the strained film's.", "bare_work_function_eV": 3.42}, "fit": "2 cells of LuRh₂(100) on 1 of Ta₃N₅(110), with [011] along [1-10], in 56.2 Å² and 154 atoms; the film is strained by +4.8% and −1.7% in the plane and −1.4% along its normal", "values": {"electron_barrier_eV": 0.21, "hole_barrier_eV": 2.03, "work_of_separation_J_per_m2": 2.93, "shortest_distance_across_A": 2.15, "interface_dipole_eV": -0.8}, "standard_errors": {"electron_barrier_eV": 0.2, "hole_barrier_eV": 0.2, "interface_dipole_eV": 0.2}, "definitions": {"electron_barrier_eV": "The substrate's conduction edge less the Fermi level.", "hole_barrier_eV": "The Fermi level less the substrate's valence edge.", "work_of_separation_J_per_m2": "The energy to part the interface into two relaxed slabs, with the film still strained.", "shortest_distance_across_A": "The shortest distance between an atom of the substrate and one of the film.", "interface_dipole_eV": "How far joining raises the film's levels against the substrate's, from where a common vacuum level puts them.", "standard_errors": "Rough allowances for tied endings, a field in a slab, charge in r²SCAN's bands or a semimetal's gap on the k-mesh. They aren't statistical, and leave out the method's own error."}, "search": ["the learned potential PET-MAD, with D3's dispersion, relaxed 32 placings of 3 pairs of endings, and has a work of separation of 2.99 J/m² for this one", "Ta₃N₅ ends, before relaxing and in one cell of its face, in N₃, Ta₃ at 0.6 Å, N₂ at 0.9 Å, N₂ at 1.3 Å", "LuRh₂ ends, before relaxing and in one cell of its face, in Lu, Rh₂ at 0.9 Å, Lu at 1.8 Å, Rh₂ at 2.8 Å"], "other_endings": ["in the same DFT with LuRh₂ ending in Rh, Lu at 0.9 Å, Rh₂ at 1.8 Å, Lu at 2.8 Å (the cut goes through a plane of Rh₂, and leaves it partly filled, with Rh), which ranks 0.15 J/m² behind: electron barrier 0.54 eV, hole barrier 1.70 eV, dipole −0.52 eV and work of separation 2.84 J/m², with a bare work function of 4.02 eV for LuRh₂ and Rh–N nearest across (its joined cell's furthest atom, of Rh, moved 2.00 Å; less sure, for a rearranged joined cell)", "in the same DFT with LuRh₂ ending in Rh₂, Lu at 0.9 Å, Rh₂ at 1.8 Å, Lu at 2.8 Å, which ranks 0.71 J/m² behind: electron barrier 0.60 eV, hole barrier 1.64 eV, dipole −0.15 eV and work of separation 2.22 J/m², with a bare work function of 4.45 eV for LuRh₂ and Lu–N nearest across (its joined cell's furthest atom, of Rh, moved 0.36 Å)"], "bonding": "shortest distance across 2.15 Å (Rh–N, the film's atom first); contacts within 1.17 times their covalent radii and 0.7 Å of both atoms' shortest: Rh–N 5.3 per nm² at 2.15–2.28 Å, Lu–N 12.4 per nm² at 2.35–2.47 Å, Rh–Ta 8.9 per nm² at 2.49–2.82 Å, Lu–Ta 3.6 per nm² at 2.94–3.02 Å", "structure": {"cell_A": [[5.474, 0.0, 0.0], [0.0, 10.272, 0.0], [0.0, 0.0, 50.4]], "symbols": "N N N Ta Ta Ta N N N N Ta Ta Ta N N N N N N Ta Ta Ta N N N N Ta Ta Ta N N N N N N Ta Ta Ta N N N N Ta Ta Ta N N N N N N Ta Ta Ta N N N N Ta Ta Ta N N N N N N Ta Ta Ta N N N N Ta Ta Ta N N N N N N Ta Ta Ta N N N N Ta Ta Ta N N N N N N Ta Ta Ta N N N N Ta Ta Ta N N N Rh Rh Lu Rh Rh Lu Rh Rh Lu Rh Rh Lu Rh Rh Lu Rh Rh Lu Rh Rh Lu Rh Rh Lu Rh Rh Lu Rh Rh Lu Rh Rh Lu Rh Rh Lu Rh Rh Lu Rh Rh Lu", "substrate_atoms": 112, "positions_from_the_learned_potential_A": [[0.02, 9.51, 6.9], [0.02, 5.9, 6.89], [0.72, 2.57, 7.2], [0.86, 7.7, 7.43], [1.36, 4.5, 7.62], [1.37, 0.64, 7.62], [2.43, 9.01, 7.73], [2.42, 6.4, 7.74], [3.3, 1.21, 8.1], [3.3, 3.93, 8.09], [4.07, 5.76, 8.37], [4.07, 9.65, 8.38], [4.64, 2.57, 8.65], [5.16, 7.7, 8.92], [0.37, 0.75, 9.18], [0.37, 4.38, 9.18], [3.91, 9.51, 10.49], [3.91, 5.9, 10.49], [4.57, 2.57, 10.74], [4.96, 7.7, 10.95], [0.09, 4.53, 11.18], [0.09, 0.61, 11.18], [0.92, 9.05, 11.53], [0.92, 6.36, 11.53], [1.83, 1.22, 11.8], [1.83, 3.91, 11.8], [2.66, 5.75, 12.11], [2.66, 9.66, 12.11], [3.27, 2.57, 12.34], [3.65, 7.7, 12.48], [4.33, 0.76, 12.74], [4.33, 4.38, 12.74], [2.53, 9.52, 14.13], [2.53, 5.89, 14.13], [3.21, 2.57, 14.39], [3.6, 7.7, 14.54], [4.2, 4.52, 14.76], [4.2, 0.62, 14.76], [5.03, 9.05, 15.08], [5.03, 6.36, 15.08], [0.46, 1.22, 15.42], [0.46, 3.91, 15.42], [1.29, 5.75, 15.73], [1.29, 9.66, 15.73], [1.89, 2.57, 15.96], [2.28, 7.7, 16.11], [2.96, 0.76, 16.37], [2.96, 4.38, 16.37], [1.16, 9.52, 17.75], [1.16, 5.89, 17.75], [1.84, 2.57, 18.01], [2.23, 7.7, 18.16], [2.83, 4.52, 18.39], [2.83, 0.62, 18.39], [3.66, 9.05, 18.7], [3.66, 6.36, 18.7], [4.56, 1.22, 19.04], [4.56, 3.91, 19.04], [5.39, 5.75, 19.36], [5.39, 9.66, 19.36], [0.52, 2.57, 19.59], [0.91, 7.7, 19.73], [1.59, 0.76, 19.99], [1.59, 4.38, 19.99], [5.26, 9.52, 21.38], [5.26, 5.89, 21.38], [0.47, 2.57, 21.64], [0.86, 7.7, 21.78], [1.46, 4.52, 22.01], [1.46, 0.62, 22.01], [2.29, 9.05, 22.33], [2.29, 6.36, 22.33], [3.19, 1.22, 22.67], [3.19, 3.91, 22.67], [4.02, 5.75, 22.98], [4.02, 9.66, 22.98], [4.63, 2.57, 23.21], [5.01, 7.7, 23.35], [0.22, 0.76, 23.61], [0.22, 4.38, 23.61], [3.89, 9.52, 25.0], [3.89, 5.89, 25.0], [4.58, 2.57, 25.26], [4.96, 7.7, 25.41], [0.09, 4.52, 25.63], [0.09, 0.62, 25.63], [0.92, 9.05, 25.94], [0.92, 6.36, 25.96], [1.82, 1.22, 26.27], [1.82, 3.92, 26.28], [2.67, 5.76, 26.58], [2.66, 9.65, 26.56], [3.26, 2.57, 26.76], [3.62, 7.7, 26.98], [4.31, 0.72, 27.24], [4.32, 4.41, 27.26], [2.44, 9.51, 28.64], [2.44, 5.89, 28.7], [3.18, 2.56, 28.78], [3.39, 7.7, 29.04], [4.09, 4.57, 29.3], [4.1, 0.54, 29.25], [4.92, 9.0, 29.81], [4.94, 6.38, 29.84], [0.34, 1.25, 29.91], [0.36, 3.88, 29.97], [1.26, 5.66, 30.36], [1.25, 9.69, 30.29], [1.89, 2.52, 30.24], [2.35, 7.77, 30.74], [3.06, 0.9, 30.96], [3.06, 4.19, 30.98], [4.36, 8.81, 43.51], [4.37, 6.18, 43.5], [1.62, 10.07, 42.78], [3.0, 7.5, 41.77], [0.25, 7.5, 41.77], [4.36, 10.07, 40.96], [1.63, 6.19, 40.0], [1.63, 8.8, 39.99], [4.37, 7.5, 39.07], [0.26, 10.07, 38.16], [3.0, 10.07, 38.16], [1.63, 7.5, 37.28], [4.25, 8.8, 36.34], [4.41, 6.24, 36.36], [1.6, 10.08, 35.39], [2.96, 7.44, 34.51], [0.23, 7.67, 34.54], [4.32, 4.96, 33.84], [1.34, 6.04, 32.88], [1.65, 8.58, 32.53], [4.47, 7.57, 31.8], [4.36, 3.68, 43.51], [4.37, 1.04, 43.5], [1.62, 4.93, 42.78], [3.0, 2.36, 41.77], [0.25, 2.37, 41.77], [4.36, 4.93, 40.96], [1.63, 1.06, 40.0], [1.63, 3.66, 39.99], [4.37, 2.36, 39.07], [0.26, 4.93, 38.16], [3.0, 4.93, 38.16], [1.63, 2.36, 37.28], [4.39, 3.65, 36.33], [4.44, 1.08, 36.33], [1.61, 4.89, 35.49], [2.97, 2.33, 34.58], [0.28, 2.37, 34.39], [4.34, 10.17, 33.71], [1.65, 0.96, 32.61], [1.91, 3.6, 32.63], [4.66, 2.51, 31.71]], "relaxed_positions_A": [[0.02, 9.51, 6.9], [0.02, 5.9, 6.89], [0.72, 2.57, 7.2], [0.86, 7.7, 7.43], [1.36, 4.5, 7.62], [1.37, 0.64, 7.62], [2.43, 9.01, 7.73], [2.42, 6.4, 7.74], [3.3, 1.21, 8.1], [3.3, 3.93, 8.09], [4.07, 5.76, 8.37], [4.07, 9.65, 8.38], [4.64, 2.57, 8.65], [5.16, 7.7, 8.92], [0.37, 0.75, 9.18], [0.37, 4.38, 9.18], [3.91, 9.51, 10.49], [3.91, 5.9, 10.49], [4.57, 2.57, 10.74], [4.96, 7.7, 10.95], [0.09, 4.53, 11.18], [0.09, 0.61, 11.18], [0.92, 9.05, 11.53], [0.92, 6.36, 11.53], [1.83, 1.22, 11.8], [1.83, 3.91, 11.8], [2.66, 5.75, 12.11], [2.66, 9.66, 12.11], [3.27, 2.57, 12.34], [3.65, 7.7, 12.48], [4.33, 0.76, 12.74], [4.33, 4.38, 12.74], [2.53, 9.52, 14.13], [2.53, 5.89, 14.13], [3.21, 2.57, 14.39], [3.6, 7.7, 14.54], [4.2, 4.52, 14.76], [4.2, 0.62, 14.76], [5.03, 9.05, 15.08], [5.03, 6.36, 15.08], [0.46, 1.22, 15.42], [0.46, 3.91, 15.42], [1.29, 5.75, 15.73], [1.29, 9.66, 15.73], [1.89, 2.57, 15.96], [2.28, 7.7, 16.11], [2.96, 0.76, 16.37], [2.96, 4.38, 16.37], [1.16, 9.52, 17.75], [1.16, 5.89, 17.75], [1.84, 2.57, 18.01], [2.23, 7.7, 18.16], [2.83, 4.52, 18.39], [2.83, 0.62, 18.39], [3.66, 9.05, 18.7], [3.66, 6.36, 18.7], [4.56, 1.22, 19.04], [4.56, 3.91, 19.04], [5.39, 5.75, 19.36], [5.39, 9.66, 19.36], [0.52, 2.57, 19.59], [0.91, 7.7, 19.73], [1.59, 0.76, 19.99], [1.59, 4.38, 19.99], [5.26, 9.52, 21.38], [5.26, 5.89, 21.38], [0.47, 2.57, 21.64], [0.86, 7.7, 21.78], [1.46, 4.52, 22.01], [1.46, 0.62, 22.01], [2.29, 9.05, 22.33], [2.29, 6.36, 22.33], [3.19, 1.22, 22.67], [3.19, 3.91, 22.67], [4.02, 5.75, 22.98], [4.02, 9.66, 22.98], [4.63, 2.57, 23.21], [5.01, 7.7, 23.35], [0.22, 0.76, 23.61], [0.22, 4.38, 23.61], [3.89, 9.52, 25.0], [3.89, 5.89, 25.0], [4.58, 2.57, 25.26], [4.96, 7.7, 25.41], [0.09, 4.52, 25.63], [0.09, 0.62, 25.63], [0.92, 9.05, 25.95], [0.92, 6.36, 25.96], [1.82, 1.22, 26.28], [1.82, 3.91, 26.29], [2.66, 5.75, 26.6], [2.66, 9.65, 26.59], [3.26, 2.57, 26.8], [3.63, 7.7, 26.96], [4.33, 0.73, 27.24], [4.33, 4.41, 27.24], [2.48, 9.52, 28.65], [2.48, 5.88, 28.69], [3.24, 2.56, 28.81], [3.44, 7.69, 29.03], [4.11, 4.59, 29.27], [4.12, 0.53, 29.26], [4.93, 9.0, 29.84], [4.96, 6.39, 29.83], [0.37, 1.24, 29.93], [0.37, 3.89, 29.95], [1.28, 5.67, 30.39], [1.27, 9.68, 30.3], [1.9, 2.52, 30.29], [2.35, 7.72, 30.71], [3.1, 0.94, 31.0], [3.07, 4.21, 30.98], [4.26, 8.87, 43.49], [4.26, 6.23, 43.48], [1.52, 10.12, 42.76], [2.9, 7.55, 41.75], [0.14, 7.56, 41.75], [4.26, 10.12, 40.94], [1.52, 6.25, 39.98], [1.52, 8.85, 39.97], [4.26, 7.55, 39.05], [0.15, 10.12, 38.14], [2.89, 10.12, 38.14], [1.52, 7.56, 37.26], [4.17, 8.85, 36.34], [4.33, 6.28, 36.32], [1.45, 10.14, 35.34], [2.84, 7.49, 34.55], [0.09, 7.76, 34.52], [4.2, 4.99, 33.77], [1.25, 6.1, 32.88], [1.62, 8.62, 32.53], [4.46, 7.61, 31.79], [4.26, 3.73, 43.49], [4.26, 1.09, 43.48], [1.52, 4.99, 42.76], [2.9, 2.42, 41.75], [0.14, 2.42, 41.75], [4.26, 4.99, 40.94], [1.52, 1.11, 39.98], [1.52, 3.72, 39.97], [4.26, 2.42, 39.05], [0.15, 4.99, 38.14], [2.89, 4.99, 38.14], [1.52, 2.42, 37.26], [4.26, 3.71, 36.31], [4.32, 1.12, 36.3], [1.47, 4.94, 35.45], [2.84, 2.38, 34.55], [0.12, 2.46, 34.4], [4.17, 10.27, 33.63], [1.5, 0.98, 32.62], [1.76, 3.64, 32.62], [4.66, 2.57, 31.64]], "largest_force_eV_per_A": 0.057}, "notes_on_the_results": {"warnings": ["The Fermi level has reached r²SCAN's own conduction band, whose carriers hold it back, so the barriers are less sure. The edges are read just behind the relaxed atoms."]}, "run_times": ["structure search with the learned potential PET-MAD and D3 (154 atoms): 395 s on 16 vCPUs (AMD EPYC).", "r²SCAN+rVV10 potentials and edges of a bulk crystal in our DFT code (16 atoms): 6 s on 16 vCPUs (AMD EPYC).", "HSE06 band edges of a bulk crystal in our DFT code (16 atoms): 13 s on 16 vCPUs (AMD EPYC).", "r²SCAN+rVV10 relaxation of a slab in our DFT code, 11 runs (42 to 154 atoms): 168 to 8,003 s each on 16 vCPUs (AMD EPYC, Intel Xeon).", "r²SCAN+rVV10 single point of a slab in our DFT code, 3 runs (154 atoms): 1,194 to 1,417 s each on 60 vCPUs (Intel Xeon).", "r²SCAN+rVV10 relaxation of a slab in our DFT code (112 atoms): 154 s on 16 vCPUs (AMD EPYC).", "r²SCAN+rVV10 single point of a slab in our DFT code (112 atoms): 154 s on 16 vCPUs (Intel Xeon).", "r²SCAN+rVV10 single point of a slab in our DFT code, 3 runs (42 atoms): 140 to 181 s each on 16 vCPUs (Intel Xeon)."]}